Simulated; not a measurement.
{"material": "Fm-3m Co₂MnSn(111) on P-3m1 BaMg₂P₂(0001)", "family": "metals on semiconductors and insulators", "design": {"substrate": "BaMg2P2", "film": "Co2MnSn", "fit": 1}, "method": "One abrupt interface between two stoichiometric slabs in vacuum, at 0 K, with the film strained to the substrate. Indices are on the axes of each space group's standard setting. Each crystal was relaxed beforehand in r²SCAN+rVV10 in VASP. The learned potential PET-MAD ranked its faces and endings, and with D3 chose the arrangement, and but for magnetic metals and some other magnets set the film's thinning and inner displacements and each slab's far face, which DFT holds as they are. r²SCAN+rVV10 in our DFT code (PAW, 480 eV, dipole correction) relaxed up to 6 Å on each side of the interface, and the same atoms of each slab alone, for up to three pairs of endings. The values are those of the pair with the highest work of separation less the cost of its two cuts, which is the potential's less what the bare slabs gain in DFT. Band edges are those of the unstrained bulk crystals in HSE06, plus any spin–orbit shift from r²SCAN in VASP, lined up by the atoms' potentials in each slab's middle, and followed to the interface along any field there.", "check_against_measurements": {"summary": "The barriers were compared with published measurements on 249 pairs, whatever face was measured and with a pair's two barriers related by its measured gap, and were 0.45 eV off for electrons and 0.53 for holes (root mean square), with the largest misses on wide gaps. Their differences between two substrates under one metal beat predicting none, though for electrons only narrowly without the gaps of over 5 eV, but those between two metals on one substrate didn't: they were 0.44 eV off against 0.38, though 70% of those measured at 0.2 eV or more had the right sign. The works were compared with those of 62 pairs, mostly from liquid drops on ceramics or glass and then raised by 28% (the median by which the solid metals' calculated surface energies exceed their liquids' measured surface tensions), and were 0.76 J/m² too high on average, most of all on nitrides, SiC and diamond, and their differences were worse than predicting none (1.04 against 0.54 J/m²). The dipole is unchecked. Where two metals' barriers were calculated to differ by 0.65 eV or more, the measured difference was typically a third of that, so a ranking of metals is the calculation's, and may not hold in real contacts. The 25 electron barriers that were calculated at 0.6 eV or less, with 1.5 eV or more for holes, were 0.5 eV too low on average. About a fifth of the library was added after this comparison: most of its magnets, ordered alloys and semimetals, every crystal of over 24 atoms, and those with Pr, Nd or a noble gas. Eleven electron barriers with those metals, seven of them Cr's, were then 0.77 eV off, or 0.43 without Cr on BN, which was 2.2 eV too low. Three more were stopped unfinished.", "properties": {"electron barrier": {"bar": "missed, with an error in a change of substrate of 0.63 eV, against a bar of 0.40 and 1.31 for predicting no change", "least_change_taken_as_resolved": "0.65 eV"}, "hole barrier": {"bar": "missed, with an error in a change of substrate of 0.80 eV, against a bar of 0.40 and 1.71 for predicting no change", "least_change_taken_as_resolved": "0.8 eV"}}, "failed": {"a barrier's change between two metals on one substrate": "an error of 0.44 eV, against a bar of 0.40 and 0.38 for predicting no change", "work of separation": "an error in a change of 1.04 J/m², against a bar of 0.45 and 0.54 for predicting no change"}}, "known_limit": "Against measurements of liquid metals on crystals with a gap, this method's works of separation did worse than predicting no change. They are those of ideal, clean faces, and can be many times the measured ones, above all on diamond, SiC and nitrides.", "warnings": ["r²SCAN often makes a magnetic metal's moments too large, as it may Co₂MnSn's.", "Nothing tests how far the two crystals would react in time, or whether this interface could be grown. Other faces, endings or oxygen contents can give very different values."], "substrate": {"formula": "BaMg2P2", "space_group": "P-3m1", "lattice_lengths_A": [4.35, 4.35, 7.578], "face": "(0001)", "cells_in_the_ending": 1, "outer_planes_before_relaxing": "Mg, P at 0.8 Å, Ba at 2.9 Å", "on_the_relaxed_bare_face": "each element's outermost atom lies at a depth of 0.0 Å for Mg, 0.6 Å for P and 2.7 Å for Ba", "hse06_gap_eV": 1.76, "r2scan_rvv10_gap_without_spin_orbit_coupling_eV": 1.44, "spin_orbit_coupling_included": true, "bare_ionisation_energy_eV": 4.38, "bare_electron_affinity_eV": 2.63}, "film": {"formula": "Co2MnSn", "space_group": "Fm-3m", "lattice_lengths_A": [5.935, 5.935, 5.935], "face": "(111)", "cells_in_the_ending": 1, "outer_planes_before_relaxing": "Co, Mn at 0.9 Å, Co at 1.7 Å, Sn at 2.6 Å", "on_the_relaxed_bare_face": "each element's outermost atom lies at a depth of 0.0 Å for Co, 0.9 Å for Mn and 2.5 Å for Sn", "note": "The lattice lengths are the unstrained crystal's, and the bare levels the strained film's.", "bare_work_function_eV": 4.11}, "fit": "1 cell of Co₂MnSn(111) on 1 of BaMg₂P₂(0001), with [01-1] along [11-20], in 16.4 Å² and 31 atoms; the film is strained by +3.6% and +3.6% in the plane and −4.0% along its normal", "values": {"electron_barrier_eV": 0.18, "hole_barrier_eV": 1.58, "work_of_separation_J_per_m2": 3.14, "shortest_distance_across_A": 2.44, "interface_dipole_eV": 1.31}, "standard_errors": {}, "definitions": {"electron_barrier_eV": "The substrate's conduction edge less the Fermi level.", "hole_barrier_eV": "The Fermi level less the substrate's valence edge.", "work_of_separation_J_per_m2": "The energy to part the interface into two relaxed slabs, with the film still strained.", "shortest_distance_across_A": "The shortest distance between an atom of the substrate and one of the film.", "interface_dipole_eV": "How far joining raises the film's levels against the substrate's, from where a common vacuum level puts them."}, "search": ["the learned potential PET-MAD, with D3's dispersion, relaxed 32 placings of 2 pairs of endings, and has a work of separation of 3.45 J/m² for this one", "BaMg₂P₂ ends, before relaxing and in one cell of its face, in Mg, P at 0.8 Å, Ba at 2.9 Å", "Co₂MnSn ends, before relaxing and in one cell of its face, in Co, Mn at 0.9 Å, Co at 1.7 Å, Sn at 2.6 Å", "the potential has no spin, and was given Ni in place of Co and Cr in place of Mn", "in the search, magnetic Co₂MnSn kept its bulk's structure throughout"], "other_endings": [], "bonding": "shortest distance across 2.44 Å (Mn–P, the film's atom first); contacts within 1.17 times their covalent radii and 0.7 Å of both atoms' shortest: Mn–P 6.1 per nm² at 2.44 Å, Co–Mg 24.4 per nm² at 2.48–2.63 Å, Mn–Mg 18.3 per nm² at 3.00–3.03 Å", "magnetism": ["bulk Co₂MnSn is ferromagnetic, with 1.0 µB on Co and 3.4 µB on Mn and 5.2 µB for each formula unit, which came lowest from 10 collinear starts in VASP's r²SCAN before it was relaxed, by 96 meV for each magnetic atom; longer and non-collinear orders weren't tried, and the real crystal's may differ", "in our DFT code's spheres, which differ from VASP's, its magnetic atoms nearest the interface have 3.4 µB on Mn and 1.6 µB on Co, against 3.6 µB on Mn and 1.9 µB on Co at the bare face; inside the slab they have 3.4 µB on Mn and 1.0 µB on Co", "with spins started as in the bulk, the joined cell has 22.3 µB, and its parts 23.6"], "moments_of_the_structures_atoms_bohr_magnetons": [0.0, -0.0, -0.0, -0.0, -0.0, -0.0, -0.0, 0.0, 0.0, 0.0, 0.0, -0.0, 0.01, -0.01, -0.04, -0.07, 1.35, 3.51, 1.23, -0.05, 1.11, 3.43, 1.0, -0.05, 1.11, 3.47, 1.05, -0.05, 1.36, 3.35, 1.63], "structure": {"cell_A": [[4.35, 0.0, 0.0], [-2.175, 3.767, 0.0], [0.0, 0.0, 48.0]], "symbols": "Mg P Ba P Mg Mg P Ba P Mg Mg P Ba P Mg Sn Co Mn Co Sn Co Mn Co Sn Co Mn Co Sn Co Mn Co", "substrate_atoms": 15, "positions_from_the_learned_potential_A": [[2.17, 1.26, 7.08], [-0.0, 2.51, 7.63], [0.0, 0.0, 9.82], [2.17, 1.26, 11.9], [-0.0, 2.51, 12.66], [2.17, 1.26, 14.52], [-0.0, 2.51, 15.28], [0.0, 0.0, 17.38], [2.17, 1.26, 19.48], [-0.0, 2.51, 20.24], [2.17, 1.26, 22.1], [-0.0, 2.51, 22.85], [4.35, 0.0, 24.93], [2.23, 1.23, 27.14], [-0.05, 2.55, 27.72], [4.12, 0.14, 40.92], [-0.23, 2.65, 40.09], [1.94, 1.4, 39.27], [4.12, 0.14, 38.45], [-0.23, 2.65, 37.63], [1.94, 1.4, 36.81], [4.12, 0.14, 35.98], [-0.23, 2.65, 35.16], [1.94, 1.4, 34.34], [4.12, 0.14, 33.52], [-0.23, 2.65, 32.69], [1.94, 1.4, 31.87], [4.12, 0.14, 31.05], [-0.23, 2.65, 30.23], [1.94, 1.4, 29.4], [4.12, 0.14, 28.58]], "relaxed_positions_A": [[2.17, 1.26, 7.08], [-0.0, 2.51, 7.63], [0.0, 0.0, 9.82], [2.17, 1.26, 11.9], [0.0, 2.51, 12.66], [2.17, 1.26, 14.52], [0.0, 2.51, 15.28], [0.0, 0.0, 17.38], [2.17, 1.26, 19.48], [0.0, 2.51, 20.24], [2.17, 1.26, 22.1], [0.0, 2.51, 22.85], [4.34, 0.01, 24.94], [2.16, 1.26, 27.09], [-0.03, 2.53, 27.86], [4.27, 0.05, 41.13], [-0.08, 2.56, 40.31], [2.09, 1.31, 39.49], [4.27, 0.05, 38.67], [-0.08, 2.56, 37.84], [2.09, 1.31, 37.02], [4.27, 0.05, 36.2], [-0.08, 2.56, 35.38], [2.09, 1.31, 34.56], [4.27, 0.05, 33.71], [-0.08, 2.56, 32.86], [2.1, 1.3, 32.0], [4.28, 0.04, 31.16], [-0.06, 2.54, 30.34], [2.12, 1.29, 29.53], [4.3, 0.03, 28.58]], "largest_force_eV_per_A": 0.079}, "run_times": ["structure search with the learned potential PET-MAD and D3 (31 atoms): 89 s on 16 vCPUs (AMD EPYC).", "r²SCAN+rVV10 potentials and edges of a bulk crystal in our DFT code (5 atoms): 4 s on 16 vCPUs (AMD EPYC).", "HSE06 band edges of a bulk crystal in our DFT code (5 atoms): 8 s on 16 vCPUs (AMD EPYC).", "r²SCAN+rVV10 relaxation of a slab in our DFT code, 3 runs (15 to 31 atoms): 32 to 392 s each on 16 vCPUs (Intel Xeon).", "r²SCAN+rVV10 single point of a slab in our DFT code, 3 runs (15 to 31 atoms): 34 to 336 s each on 16 vCPUs (Intel Xeon)."]}